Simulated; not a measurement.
{"formula": "Sr2AgAl7", "space_group": "P4mm", "property": "Bader charges", "method": {"name": "r²SCAN, with Bader's analysis of the density", "program": "our DFT code", "known_error": "In our tests on over 100 crystals, our DFT code's and VASP's mean charges of an element differed by 0.01 e in the median, and by about 0.3 e at most, in perchlorates, where our DFT code's match a calculation with all the electrons."}, "notes": ["Sites are numbered by element in the order of the structure's list, and are given only where an element's atoms differ by 0.05 e or more.", "A Bader charge is not an oxidation state: in a salt it's usually smaller, and in an alloy it also counts how the atoms share the space.", "Our own script averages the atoms' charges, and gives any maximum of the density on a bond between two like atoms of a non-metal or metalloid to those atoms.", "Electrons between the atoms, as in an electride, count as an atom's unless the density has a maximum there."], "caution": "The crystal's structure or ground state is in some doubt; see the notes after the results.", "values": {"mean_charges_e": {"Sr": 1.33, "Ag": -1.8, "Al": -0.12}, "charges_of_unlike_sites_e": {"Al1": -0.14, "Al2": -0.74, "Al3": -0.75, "Al4": 0.5, "Al5": -0.12}, "mean_basin_volumes_Å3": {"Sr": 19.4, "Ag": 31.0, "Al": 21.3}}, "structure": {"cell": {"a": 4.331, "c": 11.661}, "sites": [["Sr", "1a", 0, 0, 0], ["Sr", "1b", 0.5, 0.5, 0.4996], ["Ag", "1a", 0, 0, 0.3835], ["Al", "1a", 0, 0, 0.6098], ["Al", "1b", 0.5, 0.5, 0.1126], ["Al", "1b", 0.5, 0.5, 0.8855], ["Al", "2c", 0.5, 0, 0.2494], ["Al", "2c", 0.5, 0, 0.7492]], "relaxed_in": "r²SCAN", "starting_structure": "a guess, made by putting other elements into another crystal's structure, and relaxing or resizing it with learned potentials"}, "ground_state": {"method": "r²SCAN", "program": "our DFT code", "energy_above_hull_meV_per_atom": 0, "magnetic_order": "none"}, "notes_on_the_results": {"notes": ["The remaining notes are on the crystal's structure and ground state.", "Learned potentials relaxed some other structures of this formula and put them higher, and DFT didn't calculate them, so one may still be lower."]}, "run_times": {"this_property": ["Our DFT code, r²SCAN single point with Bader charges (10 atoms, 384 k-points): 20 s on 4 vCPUs (AMD EPYC)."]}}